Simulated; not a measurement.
{"series": "On a face-centred cubic metal's (111) face with an adatom, a metal atom takes 1 hfac", "what_changes": "the metal", "about": "These values are gathered from the members' own records, and the series may have further members that aren't given here. A pair of members is compared in the methods that have both. The methods disagree on it if two put it in opposite orders, each by more than any stated margin, and it's otherwise too close to tell if one is within that margin. Signs are counted likewise. A percentage is null where the mean size is within the margin. Agreement between methods doesn't show that they're right.", "quantities": [{"quantity": "the energy to take up the last ligand from its acid, in eV", "methods_and_checks": ["A model of a step in thermal atomic layer etching. Materials and reagents are varied systematically, so this pair needn't be a known or workable etch. Each value is the energy of its equation's right side less the left, so a large positive one is a very unfavourable step. What isn't in square brackets is a gas. Each gas is the one written molecule, though some would condense or form dimers, as those of Al and Ga do strongly. Plane-wave PAW DFT, with no zero-point terms. Learned potentials proposed the structures, r²SCAN+rVV10 converged them, and any other method is a single point on those. RPBE has no dispersion term, so can put a state that dispersion binds, as it does a large adsorbed molecule, far too high. This sort of step hasn't been checked against measurements on surfaces."], "members": [{"member": "Cu", "note": "[surface] + Hhfac → [Cu with 1 hfac] + 0.5 H₂. hfac is hexafluoroacetylacetonate.", "r²SCAN+rVV10": -1.37, "rev-vdW-DF2": -0.94, "RPBE": -0.12}, {"member": "Ir", "note": "[surface] + Hhfac → [Ir with 1 hfac] + 0.5 H₂. hfac is hexafluoroacetylacetonate.", "r²SCAN+rVV10": -2.03, "rev-vdW-DF2": -1.72, "RPBE": -1.06}, {"member": "Ni", "note": "[surface] + Hhfac → [Ni with 1 hfac] + 0.5 H₂. A ligand's carbon atoms bond to the terrace. The surface has reduced one hfac or more, by their Bader charges. hfac is hexafluoroacetylacetonate.", "r²SCAN+rVV10": -2.43, "rev-vdW-DF2": -1.47, "RPBE": 0.7}, {"member": "Rh", "note": "[surface] + Hhfac → [Rh with 1 hfac] + 0.5 H₂. A ligand's carbon atoms bond to the terrace. hfac is hexafluoroacetylacetonate. Its own record lists a doubt.", "r²SCAN+rVV10": -2.08, "rev-vdW-DF2": -1.48, "RPBE": 0.68}], "agreement": {"margin": 0.03, "rev-vdW-DF2 against r²SCAN+rVV10": {"on_each_member's_sign": {"agree": 4, "disagree": 0}, "on_each_pair's_order": {"agree": 3, "disagree": 2, "too_close_to_tell": 1}, "mean_difference": 0.575, "mean_absolute_difference_as_percent_of_the_mean_size": 29.1, "mean_absolute_difference_in_changes_between_members_as_percent_of_their_mean_size": 65.6}, "RPBE against r²SCAN+rVV10": {"on_each_member's_sign": {"agree": 2, "disagree": 2}, "on_each_pair's_order": {"agree": 1, "disagree": 4, "too_close_to_tell": 1}, "mean_difference": 2.03, "mean_absolute_difference_as_percent_of_the_mean_size": 102.5, "mean_absolute_difference_in_changes_between_members_as_percent_of_their_mean_size": 247.4}}}, {"quantity": "the energy for the atom to leave with its ligands, in eV", "methods_and_checks": ["A model of a step in thermal atomic layer etching. Materials and reagents are varied systematically, so this pair needn't be a known or workable etch. Each value is the energy of its equation's right side less the left, so a large positive one is a very unfavourable step. What isn't in square brackets is a gas. Each gas is the one written molecule, though some would condense or form dimers, as those of Al and Ga do strongly. Plane-wave PAW DFT, with no zero-point terms. Learned potentials proposed the structures, r²SCAN+rVV10 converged them, and any other method is a single point on those. RPBE has no dispersion term, so can put a state that dispersion binds, as it does a large adsorbed molecule, far too high. This sort of step hasn't been checked against measurements on surfaces."], "members": [{"member": "Cu", "note": "[Cu with 1 hfac] → [flat surface] + Cu(hfac).", "r²SCAN+rVV10": 2.72, "rev-vdW-DF2": 2.15, "RPBE": 1.14}, {"member": "Ir", "note": "[Ir with 1 hfac] → [flat surface] + Ir(hfac).", "r²SCAN+rVV10": 5.53, "rev-vdW-DF2": 5.11, "RPBE": 4.08}, {"member": "Ni", "note": "[Ni with 1 hfac] → [flat surface] + Ni(hfac). A ligand's carbon atoms bond to the terrace. The surface has reduced one hfac or more, by their Bader charges.", "r²SCAN+rVV10": 3.45, "rev-vdW-DF2": 2.65, "RPBE": 0.23}, {"member": "Rh", "note": "[Rh with 1 hfac] → [flat surface] + Rh(hfac). A ligand's carbon atoms bond to the terrace. In r²SCAN+rVV10 another spin of Rh(hfac) lies within 0.3 eV, which the other methods didn't calculate and may prefer. Its own record lists a doubt.", "r²SCAN+rVV10": 4.49, "rev-vdW-DF2": 3.71, "RPBE": 1.3}], "agreement": {"margin": 0.03, "all methods but RPBE": {"on_each_member's_sign": {"agree": 4, "disagree": 0}, "on_each_pair's_order": {"agree": 6, "disagree": 0}}, "all methods": {"on_each_member's_sign": {"agree": 4, "disagree": 0}, "on_each_pair's_order": {"agree": 5, "disagree": 1}}, "rev-vdW-DF2 against r²SCAN+rVV10": {"on_each_member's_sign": {"agree": 4, "disagree": 0}, "on_each_pair's_order": {"agree": 6, "disagree": 0}, "mean_difference": -0.643, "mean_absolute_difference_as_percent_of_the_mean_size": 15.9, "mean_absolute_difference_in_changes_between_members_as_percent_of_their_mean_size": 14.3}, "RPBE against r²SCAN+rVV10": {"on_each_member's_sign": {"agree": 4, "disagree": 0}, "on_each_pair's_order": {"agree": 5, "disagree": 1}, "mean_difference": -2.36, "mean_absolute_difference_as_percent_of_the_mean_size": 58.3, "mean_absolute_difference_in_changes_between_members_as_percent_of_their_mean_size": 73.1}}}, {"quantity": "the energy of the whole removal from this site, in eV", "methods_and_checks": ["A model of a step in thermal atomic layer etching. Materials and reagents are varied systematically, so this pair needn't be a known or workable etch. Each value is the energy of its equation's right side less the left, so a large positive one is a very unfavourable step. What isn't in square brackets is a gas. Each gas is the one written molecule, though some would condense or form dimers, as those of Al and Ga do strongly. Plane-wave PAW DFT, with no zero-point terms. Learned potentials proposed the structures, r²SCAN+rVV10 converged them, and any other method is a single point on those. RPBE has no dispersion term, so can put a state that dispersion binds, as it does a large adsorbed molecule, far too high. This sort of step hasn't been checked against measurements on surfaces."], "members": [{"member": "Cu", "note": "[surface] + Hhfac → [flat surface] + Cu(hfac) + 0.5 H₂.", "r²SCAN+rVV10": 1.35, "rev-vdW-DF2": 1.22, "RPBE": 1.02}, {"member": "Ir", "note": "[surface] + Hhfac → [flat surface] + Ir(hfac) + 0.5 H₂.", "r²SCAN+rVV10": 3.5, "rev-vdW-DF2": 3.39, "RPBE": 3.01}, {"member": "Ni", "note": "[surface] + Hhfac → [flat surface] + Ni(hfac) + 0.5 H₂.", "r²SCAN+rVV10": 1.02, "rev-vdW-DF2": 1.18, "RPBE": 0.93}, {"member": "Rh", "note": "[surface] + Hhfac → [flat surface] + Rh(hfac) + 0.5 H₂. In r²SCAN+rVV10 another spin of Rh(hfac) lies within 0.3 eV, which the other methods didn't calculate and may prefer. Its own record lists a doubt.", "r²SCAN+rVV10": 2.42, "rev-vdW-DF2": 2.23, "RPBE": 1.97}], "agreement": {"margin": 0.03, "all methods but RPBE": {"on_each_member's_sign": {"agree": 4, "disagree": 0}, "on_each_pair's_order": {"agree": 6, "disagree": 0}}, "all methods": {"on_each_member's_sign": {"agree": 4, "disagree": 0}, "on_each_pair's_order": {"agree": 6, "disagree": 0}}, "rev-vdW-DF2 against r²SCAN+rVV10": {"on_each_member's_sign": {"agree": 4, "disagree": 0}, "on_each_pair's_order": {"agree": 6, "disagree": 0}, "mean_difference": -0.0675, "mean_absolute_difference_as_percent_of_the_mean_size": 7.1, "mean_absolute_difference_in_changes_between_members_as_percent_of_their_mean_size": 12.6}, "RPBE against r²SCAN+rVV10": {"on_each_member's_sign": {"agree": 4, "disagree": 0}, "on_each_pair's_order": {"agree": 6, "disagree": 0}, "mean_difference": -0.34, "mean_absolute_difference_as_percent_of_the_mean_size": 16.4, "mean_absolute_difference_in_changes_between_members_as_percent_of_their_mean_size": 15.5}}}, {"quantity": "the energy of the whole removal from the bulk crystal, in eV", "methods_and_checks": ["A model of a step in thermal atomic layer etching. Materials and reagents are varied systematically, so this pair needn't be a known or workable etch. Each value is the energy of its equation's right side less the left, so a large positive one is a very unfavourable step. What isn't in square brackets is a gas. Each gas is the one written molecule, though some would condense or form dimers, as those of Al and Ga do strongly. Plane-wave PAW DFT, with no zero-point terms. Learned potentials proposed the structures, r²SCAN+rVV10 converged them, and any other method is a single point on those. RPBE has no dispersion term, so can put a state that dispersion binds, as it does a large adsorbed molecule, far too high. This sort of step hasn't been checked against measurements on surfaces."], "members": [{"member": "Cu", "note": "[Cu's share of the crystal] + Hhfac → Cu(hfac) + 0.5 H₂.", "r²SCAN+rVV10": 2.32, "rev-vdW-DF2": 2.04, "RPBE": 1.74}, {"member": "Ir", "note": "[Ir's share of the crystal] + Hhfac → Ir(hfac) + 0.5 H₂.", "r²SCAN+rVV10": 5.63, "rev-vdW-DF2": 5.37, "RPBE": 4.8}, {"member": "Ni", "note": "[Ni's share of the crystal] + Hhfac → Ni(hfac) + 0.5 H₂.", "r²SCAN+rVV10": 2.33, "rev-vdW-DF2": 2.32, "RPBE": 1.93}, {"member": "Rh", "note": "[Rh's share of the crystal] + Hhfac → Rh(hfac) + 0.5 H₂. In r²SCAN+rVV10 another spin of Rh(hfac) lies within 0.3 eV, which the other methods didn't calculate and may prefer. Its own record lists a doubt.", "r²SCAN+rVV10": 4.0, "rev-vdW-DF2": 3.85, "RPBE": 3.27}], "agreement": {"margin": 0.03, "all methods but RPBE": {"on_each_member's_sign": {"agree": 4, "disagree": 0}, "on_each_pair's_order": {"agree": 5, "disagree": 0, "too_close_to_tell": 1}}, "all methods": {"on_each_member's_sign": {"agree": 4, "disagree": 0}, "on_each_pair's_order": {"agree": 5, "disagree": 0, "too_close_to_tell": 1}}, "rev-vdW-DF2 against r²SCAN+rVV10": {"on_each_member's_sign": {"agree": 4, "disagree": 0}, "on_each_pair's_order": {"agree": 5, "disagree": 0, "too_close_to_tell": 1}, "mean_difference": -0.175, "mean_absolute_difference_as_percent_of_the_mean_size": 4.9, "mean_absolute_difference_in_changes_between_members_as_percent_of_their_mean_size": 7.9}, "RPBE against r²SCAN+rVV10": {"on_each_member's_sign": {"agree": 4, "disagree": 0}, "on_each_pair's_order": {"agree": 5, "disagree": 0, "too_close_to_tell": 1}, "mean_difference": -0.635, "mean_absolute_difference_as_percent_of_the_mean_size": 17.8, "mean_absolute_difference_in_changes_between_members_as_percent_of_their_mean_size": 12.4}}}]}